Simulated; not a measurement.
{"material": "R-3 CaSnO₃(10-14) on P-4m2 InGaSb₂(100) [zincblende (110)]", "family": "junctions of semiconductors and insulators", "design": {"substrate": "InGaSb2", "film": "CaSnO3 R-3", "fit": 1}, "method": "One abrupt interface between two stoichiometric slabs in vacuum, at 0 K, with the film strained to the substrate. Indices are on the axes of each space group's standard setting. Each crystal was relaxed beforehand in r²SCAN+rVV10 in VASP. The learned potential PET-MAD ranked its faces and endings, and with D3 chose the arrangement, and but for magnetic metals and some other magnets set the film's thinning and inner displacements and each slab's far face, which DFT holds as they are. r²SCAN+rVV10 in our DFT code (PAW, 480 eV, dipole correction) relaxed up to 6 Å on each side of the interface, and the same atoms of each slab alone, for up to three pairs of endings. The values are those of the pair with the highest work of separation less the cost of its two cuts, which is the potential's less what the bare slabs gain in DFT. Band edges are those of the unstrained bulk crystals in HSE06, plus any spin–orbit shift from r²SCAN in VASP, lined up by the atoms' potentials in each slab's middle, and followed to the interface along any field there.", "check_against_measurements": {"summary": "The valence offsets were compared with published measurements on 103 pairs, whatever face was measured, and the conduction offsets on 40, many of them derived from measured gaps. They were 0.91 and 0.93 eV off (root mean square). Half of the valence offsets were within 0.38 eV, but 19 missed by over 1 eV, and the worst by 3.9 eV. Sorted afterwards, those with a face that is said to be made neutral by a partly filled plane, or with a warning of a field, did no better than predicting no change, and those with a gap of over 6 eV were about 1.2 eV off. The work and the dipole are unchecked. About a fifth of the library was added after this comparison: most of its magnets, ordered alloys and semimetals, every crystal of over 24 atoms, and those with Pr, Nd or a noble gas.", "properties": {"valence offset": {"bar": "missed, with a mean error in a change of 0.92 eV, against a bar of 0.35 and 1.76 for predicting no change", "least_change_taken_as_resolved": "0.95 eV"}, "conduction offset": {"bar": "missed, with a mean error in a change of 0.70 eV, against a bar of 0.35 and 1.42 for predicting no change", "least_change_taken_as_resolved": "0.95 eV"}}}, "known_limit": "Our DFT code often warns that a k-mesh, which is shifted off Γ, lacks the crystal's symmetry. For 107 bulk crystals with that warning, the HSE06 gaps were within 0.1 eV of VASP's. Its effect on the slabs is untested.", "warnings": ["Under this face, InGaSb₂'s ordered cell has planes with unlike shares of In and Ga, where a random alloy's are alike. So its bare levels and the values belong to this ordering and ending, and needn't be the alloy's.", "InGaSb₂ is a small ordered cell, which stands for a crystal whose mixed atoms are usually disordered. Its gap and band edges may differ from a random one's by a few tenths of an eV.", "Nothing tests how far the two crystals would react in time, or whether this interface could be grown. Other faces, endings or oxygen contents can give very different values."], "caution": "Some of these results are doubtful; see the notes after them.", "substrate": {"formula": "InGaSb2", "space_group": "P-4m2", "lattice_lengths_A": [4.445, 4.445, 6.388], "face": "(100)", "cells_in_the_ending": 1, "outer_planes_before_relaxing": "GaSb, InSb at 2.2 Å", "on_the_relaxed_bare_face": "each element's outermost atom lies at a depth of 0.0 Å for Sb, 0.9 Å for Ga and 2.4 Å for In", "hse06_gap_eV": 0.11, "r2scan_rvv10_gap_without_spin_orbit_coupling_eV": 0.06, "spin_orbit_coupling_included": true, "bare_ionisation_energy_eV": 4.59, "bare_electron_affinity_eV": 4.47}, "film": {"formula": "CaSnO3", "space_group": "R-3", "lattice_lengths_A": [5.504, 5.504, 15.254], "face": "(10-14)", "cells_in_the_ending": 1, "outer_planes_before_relaxing": "O, SnO₂ at 0.8 Å, Ca at 1.1 Å, CaSn at 1.5 Å", "on_the_relaxed_bare_face": "each element's outermost atom lies at a depth of 0.0 Å for O, 0.9 Å for Sn and 1.1 Å for Ca", "note": "The lattice lengths are the unstrained crystal's, and the bare levels the strained film's.", "hse06_gap_eV": 4.8, "r2scan_rvv10_gap_without_spin_orbit_coupling_eV": 3.74, "spin_orbit_coupling_included": true, "bare_ionisation_energy_eV": 8.03, "bare_electron_affinity_eV": 3.23}, "fit": "2 cells of CaSnO₃(10-14) on 3 of InGaSb₂(100), with [20-2-1] along [011], in 85.2 Å² and 200 atoms; the film is strained by −0.4% and −4.5% in the plane and +2.1% along its normal", "values": {"valence_offset_eV": -3.68, "conduction_offset_eV": 1.02, "work_of_separation_J_per_m2": 0.53, "shortest_distance_across_A": 1.92, "interface_dipole_eV": -0.23, "alignment": "straddling (type I), with the lower conduction edge in InGaSb₂ and the higher valence edge in InGaSb₂"}, "standard_errors": {}, "definitions": {"valence_offset_eV": "The film's valence edge less the substrate's.", "conduction_offset_eV": "The film's conduction edge less the substrate's.", "work_of_separation_J_per_m2": "The energy to part the interface into two relaxed slabs, with the film still strained.", "shortest_distance_across_A": "The shortest distance between an atom of the substrate and one of the film.", "interface_dipole_eV": "How far joining raises the film's levels against the substrate's, from where a common vacuum level puts them."}, "search": ["the learned potential PET-MAD, with D3's dispersion, relaxed 32 placings of 2 pairs of endings, and has a work of separation of 0.51 J/m² for this one", "InGaSb₂ ends, before relaxing and in one cell of its face, in GaSb, InSb at 2.2 Å", "CaSnO₃ ends, before relaxing and in one cell of its face, in O, SnO₂ at 0.8 Å, Ca at 1.1 Å, CaSn at 1.5 Å", "InGaSb₂'s indices are on its ordered cell's axes, and its (100) is the (110) face of its parent zincblende"], "other_endings": ["in the same DFT with InGaSb₂ ending in InSb, GaSb at 2.2 Å, which ranks 0.02 J/m² behind: valence offset −3.75 eV, conduction offset +0.94 eV, dipole −0.15 eV and work of separation 0.50 J/m², with a bare ionisation energy of 4.44 eV for InGaSb₂ and O–Sb nearest across (its joined cell's furthest atom, of O, moved 1.45 Å; less sure, for a rearranged joined cell)"], "bonding": "shortest distance across 1.92 Å (O–Ga, the film's atom first); contacts within 1.17 times their covalent radii and 0.7 Å of both atoms' shortest: O–Ga 2.3 per nm² at 1.92–1.97 Å, Sn–Sb 1.2 per nm² at 2.86 Å, Ca–Sb 3.5 per nm² at 3.19–3.64 Å", "structure": {"cell_A": [[4.445, 6.388, 0.0], [-8.889, 6.388, 0.0], [0.0, 0.0, 56.0]], "symbols": "In Sb Ga Sb In Sb Ga Sb In Sb Ga Sb In Sb Ga Sb In Sb Ga Sb In Sb Ga Sb In Sb Ga Sb In Sb Ga Sb In Sb Ga Sb In Sb Ga Sb In Sb Ga Sb In Sb Ga Sb In Sb Ga Sb In Sb Ga Sb In Sb Ga Sb O O O Sn Ca Ca Sn O O O O O O Sn Ca Ca Sn O O O O O O Sn Ca Ca Sn O O O O O O Sn Ca Ca Sn O O O O O O Sn Ca Ca Sn O O O O O O Sn Ca Ca Sn O O O O O O Sn Ca Ca Sn O O O O O O Sn Ca Ca Sn O O O O O O Sn Ca Ca Sn O O O O O O Sn Ca Ca Sn O O O O O O Sn Ca Ca Sn O O O O O O Sn Ca Ca Sn O O O O O O Sn Ca Ca Sn O O O O O O Sn Ca Ca Sn O O O", "substrate_atoms": 60, "positions_from_the_learned_potential_A": [[-4.45, 5.94, 7.39], [-2.23, 10.85, 6.64], [-2.22, 9.63, 9.02], [-4.44, 8.14, 9.08], [-4.44, 6.39, 11.3], [-2.22, 11.07, 11.3], [-2.22, 9.58, 13.52], [-4.44, 8.1, 13.52], [-4.44, 6.39, 15.74], [-2.22, 11.07, 15.74], [-2.22, 9.58, 17.97], [-4.44, 8.1, 17.97], [-4.44, 6.39, 20.19], [-2.22, 11.07, 20.19], [-2.19, 9.59, 22.43], [-4.4, 8.07, 22.47], [-4.3, 6.52, 24.87], [-6.48, 4.7, 24.64], [-2.08, 9.75, 26.96], [-4.45, 8.39, 27.06], [-4.45, 12.33, 7.39], [2.22, 4.46, 6.64], [2.23, 3.25, 9.02], [0.0, 1.75, 9.08], [0.0, 0.0, 11.3], [2.22, 4.68, 11.3], [2.22, 3.19, 13.52], [0.0, 1.71, 13.52], [0.0, 0.0, 15.74], [2.22, 4.68, 15.74], [2.22, 3.19, 17.97], [0.0, 1.71, 17.97], [0.0, 0.0, 20.19], [2.22, 4.68, 20.19], [-6.65, 9.52, 22.33], [-0.02, 1.74, 22.38], [-4.34, 12.58, 24.41], [2.11, 4.87, 24.33], [-6.62, 9.41, 26.1], [0.26, 1.45, 26.61], [-0.01, 5.94, 7.39], [-2.23, 4.46, 6.64], [-2.22, 3.25, 9.02], [0.0, 8.14, 9.08], [-0.0, 6.39, 11.3], [-2.22, 4.68, 11.3], [-2.22, 3.19, 13.52], [-0.0, 8.1, 13.52], [-0.0, 6.39, 15.74], [-2.22, 4.68, 15.74], [-2.22, 3.19, 17.97], [-0.0, 8.1, 17.97], [-0.0, 6.39, 20.19], [-2.22, 4.68, 20.19], [-2.27, 3.26, 22.5], [-0.01, 8.09, 22.37], [-0.29, 6.38, 24.56], [-2.31, 4.48, 24.88], [-2.27, 2.23, 26.92], [-0.31, 7.66, 27.0], [-4.67, 5.82, 49.36], [-2.8, 10.96, 48.83], [-1.71, 5.14, 48.78], [-1.93, 3.12, 48.41], [0.15, 6.23, 48.22], [-1.11, 9.56, 48.1], [-3.35, 5.91, 47.86], [-3.58, 3.86, 47.42], [-2.73, 7.87, 47.67], [-5.17, 6.15, 46.76], [-0.24, 7.57, 46.46], [-2.58, 5.85, 45.86], [-1.86, 9.83, 45.83], [-2.08, 7.77, 45.54], [-4.39, 4.45, 45.26], [-1.23, 4.25, 45.0], [-3.51, 10.51, 44.81], [-3.74, 8.45, 44.57], [-3.01, 2.86, 44.45], [-0.92, 7.5, 43.84], [-4.86, 5.72, 43.43], [-2.77, 10.36, 42.8], [-2.03, 4.76, 42.73], [-2.27, 2.71, 42.47], [-0.12, 5.79, 42.25], [-1.4, 8.75, 41.98], [-3.69, 5.45, 41.77], [-3.94, 3.39, 41.5], [-3.19, 7.38, 41.43], [-5.55, 5.63, 40.8], [-0.61, 7.04, 40.39], [-2.96, 5.29, 39.76], [-2.22, 9.28, 39.69], [-2.46, 7.22, 39.42], [-4.76, 3.92, 39.21], [-1.59, 3.69, 38.94], [-3.88, 9.97, 38.73], [-4.13, 7.91, 38.46], [1.06, 8.7, 38.39], [-1.3, 6.95, 37.76], [-5.24, 5.17, 37.35], [-3.15, 9.81, 36.72], [-2.41, 4.22, 36.65], [-2.65, 2.16, 36.38], [-0.5, 5.24, 36.17], [-1.78, 8.21, 35.9], [-4.07, 4.9, 35.68], [0.12, 9.23, 35.42], [-3.57, 6.83, 35.35], [-5.93, 5.08, 34.72], [-0.99, 6.49, 34.31], [-3.35, 4.77, 33.69], [-2.6, 8.76, 33.59], [-2.84, 6.69, 33.35], [-0.66, 9.74, 33.13], [-1.92, 3.22, 32.97], [-4.26, 9.43, 32.64], [-4.5, 7.35, 32.36], [0.82, 8.12, 32.45], [-1.64, 6.48, 31.69], [-5.73, 4.68, 31.33], [-3.56, 9.28, 30.57], [-2.79, 3.78, 30.85], [1.48, 8.11, 30.46], [-0.84, 4.54, 30.07], [-2.13, 7.68, 29.82], [-4.45, 4.41, 29.81], [-0.24, 8.81, 29.67], [-3.69, 6.13, 29.36], [-1.81, 10.8, 28.61], [-0.22, 2.62, 49.36], [1.64, 7.76, 48.83], [-6.15, 8.34, 48.78], [-6.38, 6.32, 48.41], [-4.29, 9.43, 48.22], [3.34, 6.36, 48.1], [1.09, 2.71, 47.86], [-8.02, 7.05, 47.42], [1.71, 4.68, 47.67], [-0.73, 2.96, 46.76], [-4.69, 10.76, 46.46], [-7.03, 9.04, 45.86], [2.58, 6.63, 45.83], [2.37, 4.57, 45.54], [0.06, 1.26, 45.26], [-5.67, 7.45, 45.0], [0.94, 7.32, 44.81], [0.71, 5.26, 44.57], [-7.45, 6.05, 44.45], [-5.36, 10.69, 43.84], [-0.42, 2.52, 43.43], [1.67, 7.16, 42.8], [-6.47, 7.96, 42.73], [-6.72, 5.9, 42.47], [-4.57, 8.98, 42.25], [3.04, 5.56, 41.98], [0.75, 2.25, 41.77], [-8.39, 6.58, 41.5], [1.25, 4.18, 41.43], [-1.11, 2.43, 40.8], [-5.05, 10.23, 40.39], [-7.41, 8.49, 39.76], [2.23, 6.09, 39.69], [1.98, 4.03, 39.42], [-0.31, 0.72, 39.21], [-6.03, 6.88, 38.94], [0.56, 6.77, 38.73], [0.31, 4.71, 38.46], [-3.38, 11.89, 38.39], [-5.74, 10.15, 37.76], [-0.8, 1.98, 37.35], [1.29, 6.62, 36.72], [-6.85, 7.41, 36.65], [-7.1, 5.35, 36.38], [-4.95, 8.43, 36.17], [2.67, 5.01, 35.9], [0.37, 1.71, 35.68], [-4.32, 12.43, 35.42], [0.87, 3.64, 35.35], [-1.49, 1.89, 34.72], [-5.43, 9.69, 34.31], [1.08, 1.56, 33.67], [1.85, 5.52, 33.59], [1.61, 3.48, 33.35], [3.73, 6.6, 33.11], [-6.44, 6.34, 32.88], [0.18, 6.22, 32.64], [-0.03, 4.18, 32.32], [-3.83, 11.37, 32.25], [-6.1, 9.54, 31.7], [-1.08, 1.42, 31.19], [0.88, 6.16, 30.57], [-7.19, 6.86, 30.46], [-3.1, 11.24, 30.24], [-5.23, 7.73, 30.11], [2.34, 4.55, 30.01], [0.09, 1.29, 29.47], [-4.73, 11.96, 29.3], [0.78, 3.17, 29.4], [-1.86, 2.12, 28.78]], "relaxed_positions_A": [[-4.45, 5.94, 7.39], [-2.23, 10.85, 6.64], [-2.22, 9.63, 9.02], [-4.44, 8.14, 9.08], [-4.44, 6.39, 11.3], [-2.22, 11.07, 11.3], [-2.22, 9.58, 13.52], [-4.44, 8.1, 13.52], [-4.44, 6.39, 15.74], [-2.22, 11.07, 15.74], [-2.22, 9.58, 17.97], [-4.44, 8.1, 17.97], [-4.44, 6.39, 20.19], [-2.22, 11.07, 20.19], [-2.19, 9.58, 22.4], [-4.4, 8.07, 22.49], [-4.32, 6.53, 24.88], [-6.46, 4.69, 24.63], [-2.09, 9.76, 26.95], [-4.45, 8.4, 27.08], [-4.45, 12.33, 7.39], [2.22, 4.46, 6.64], [2.23, 3.25, 9.02], [0.0, 1.75, 9.08], [0.0, 0.0, 11.3], [2.22, 4.68, 11.3], [2.22, 3.19, 13.52], [0.0, 1.71, 13.52], [0.0, 0.0, 15.74], [2.22, 4.68, 15.74], [2.22, 3.19, 17.97], [0.0, 1.71, 17.97], [0.0, 0.0, 20.19], [2.22, 4.68, 20.19], [-6.65, 9.52, 22.33], [-0.03, 1.73, 22.39], [-4.32, 12.56, 24.39], [2.11, 4.89, 24.33], [-6.62, 9.44, 26.11], [0.25, 1.46, 26.6], [-0.01, 5.94, 7.39], [-2.23, 4.46, 6.64], [-2.22, 3.25, 9.02], [0.0, 8.14, 9.08], [0.0, 6.39, 11.3], [-2.22, 4.68, 11.3], [-2.22, 3.19, 13.52], [0.0, 8.1, 13.52], [0.0, 6.39, 15.74], [-2.22, 4.68, 15.74], [-2.22, 3.19, 17.97], [0.0, 8.1, 17.97], [0.0, 6.39, 20.19], [-2.22, 4.68, 20.19], [-2.27, 3.25, 22.5], [-0.02, 8.08, 22.38], [-0.28, 6.39, 24.56], [-2.31, 4.48, 24.91], [-2.26, 2.32, 26.9], [-0.28, 7.67, 27.01], [-4.68, 5.82, 49.35], [-2.82, 10.96, 48.81], [-1.72, 5.15, 48.77], [-1.94, 3.12, 48.4], [0.14, 6.24, 48.21], [-1.12, 9.56, 48.08], [-3.36, 5.91, 47.84], [-3.59, 3.86, 47.41], [-2.75, 7.87, 47.65], [-5.18, 6.15, 46.74], [-0.25, 7.57, 46.44], [-2.59, 5.85, 45.84], [-1.87, 9.83, 45.82], [-2.09, 7.77, 45.53], [-4.4, 4.46, 45.24], [-1.24, 4.25, 44.98], [-3.52, 10.52, 44.8], [-3.75, 8.45, 44.55], [-3.02, 2.86, 44.43], [-0.93, 7.5, 43.83], [-4.87, 5.72, 43.42], [-2.78, 10.36, 42.79], [-2.04, 4.76, 42.72], [-2.28, 2.71, 42.45], [-0.13, 5.79, 42.23], [-1.41, 8.76, 41.97], [-3.7, 5.45, 41.75], [-3.95, 3.39, 41.48], [-3.2, 7.38, 41.41], [-5.56, 5.63, 40.79], [-0.62, 7.04, 40.37], [-2.97, 5.3, 39.75], [-2.23, 9.28, 39.68], [-2.47, 7.23, 39.41], [-4.77, 3.92, 39.19], [-1.6, 3.69, 38.93], [-3.89, 9.97, 38.71], [-4.14, 7.91, 38.44], [1.05, 8.7, 38.37], [-1.31, 6.95, 37.74], [-5.25, 5.17, 37.33], [-3.16, 9.81, 36.71], [-2.42, 4.22, 36.64], [-2.66, 2.16, 36.37], [-0.51, 5.24, 36.15], [-1.79, 8.21, 35.89], [-4.08, 4.9, 35.67], [0.11, 9.23, 35.4], [-3.58, 6.83, 35.33], [-5.94, 5.08, 34.7], [-1.0, 6.5, 34.29], [-3.36, 4.77, 33.69], [-2.6, 8.76, 33.59], [-2.85, 6.7, 33.33], [-0.66, 9.73, 33.09], [-1.92, 3.23, 32.95], [-4.26, 9.44, 32.62], [-4.51, 7.36, 32.36], [0.82, 8.12, 32.44], [-1.65, 6.5, 31.67], [-5.73, 4.7, 31.31], [-3.56, 9.28, 30.58], [-2.81, 3.79, 30.87], [1.48, 8.12, 30.44], [-0.86, 4.51, 30.04], [-2.13, 7.68, 29.78], [-4.46, 4.41, 29.8], [-0.25, 8.82, 29.7], [-3.71, 6.14, 29.36], [-1.81, 10.8, 28.6], [-0.23, 2.62, 49.35], [1.63, 7.77, 48.81], [-6.16, 8.34, 48.77], [-6.39, 6.32, 48.4], [-4.3, 9.43, 48.21], [3.33, 6.36, 48.08], [1.08, 2.71, 47.84], [-8.03, 7.05, 47.41], [1.7, 4.68, 47.65], [-0.74, 2.96, 46.74], [-4.7, 10.76, 46.44], [-7.04, 9.04, 45.84], [2.57, 6.64, 45.82], [2.36, 4.57, 45.53], [0.05, 1.26, 45.24], [-5.68, 7.45, 44.98], [0.93, 7.32, 44.8], [0.7, 5.26, 44.55], [-7.46, 6.05, 44.43], [-5.37, 10.69, 43.83], [-0.43, 2.52, 43.42], [1.66, 7.17, 42.79], [-6.48, 7.96, 42.72], [-6.73, 5.9, 42.45], [-4.58, 8.98, 42.23], [3.03, 5.56, 41.97], [0.74, 2.25, 41.75], [-8.4, 6.58, 41.48], [1.24, 4.18, 41.41], [-1.12, 2.43, 40.79], [-5.06, 10.24, 40.37], [-7.42, 8.49, 39.75], [2.22, 6.09, 39.68], [1.97, 4.03, 39.41], [-0.32, 0.72, 39.19], [-6.04, 6.89, 38.93], [0.55, 6.77, 38.71], [0.3, 4.71, 38.44], [-3.39, 11.9, 38.37], [-5.75, 10.15, 37.74], [-0.81, 1.98, 37.33], [1.28, 6.62, 36.71], [-6.86, 7.41, 36.64], [-7.11, 5.36, 36.37], [-4.96, 8.44, 36.15], [2.65, 5.02, 35.89], [0.36, 1.71, 35.67], [-4.33, 12.43, 35.4], [0.86, 3.64, 35.33], [-1.5, 1.89, 34.7], [-5.44, 9.69, 34.29], [1.07, 1.56, 33.67], [1.84, 5.53, 33.58], [1.61, 3.48, 33.32], [3.71, 6.61, 33.09], [-6.45, 6.34, 32.86], [0.18, 6.23, 32.62], [-0.03, 4.19, 32.31], [-3.84, 11.38, 32.25], [-6.11, 9.56, 31.68], [-1.08, 1.42, 31.17], [0.89, 6.16, 30.56], [-7.2, 6.87, 30.47], [-3.1, 11.24, 30.23], [-5.24, 7.74, 30.1], [2.35, 4.56, 29.96], [0.09, 1.3, 29.45], [-4.72, 11.97, 29.28], [0.79, 3.17, 29.4], [-1.86, 2.22, 28.78]], "largest_force_eV_per_A": 0.054}, "notes_on_the_results": {"warnings": ["r²SCAN inverts InGaSb₂'s bands, at least with spin–orbit coupling, so its shifts are those of its p and s levels at Γ, which were told apart once beforehand. Its edges are less sure for that."]}, "run_times": ["structure search with the learned potential PET-MAD and D3 (200 atoms): 504 s on 16 vCPUs (AMD EPYC).", "r²SCAN+rVV10 potentials and edges of a bulk crystal in our DFT code, 2 runs (4 to 10 atoms): 4 to 6 s each on 16 vCPUs (AMD EPYC).", "HSE06 band edges of a bulk crystal in our DFT code, 2 runs (4 to 10 atoms): 6 to 25 s each on 16 vCPUs (AMD EPYC, Intel Xeon).", "r²SCAN+rVV10 relaxation of a slab in our DFT code, 5 runs (60 to 200 atoms): 55 to 1,169 s each on 16 vCPUs (Intel Xeon).", "r²SCAN+rVV10 single point of a slab in our DFT code, 5 runs (60 to 200 atoms): 50 to 943 s each on 16 vCPUs (Intel Xeon)."]}